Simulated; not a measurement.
{"material": "P4mm BaTiO₃(100) on Fm-3m Rb₂O(111)", "family": "junctions of semiconductors and insulators", "design": {"substrate": "Rb2O", "film": "BaTiO3", "fit": 1}, "method": "One abrupt interface between two stoichiometric slabs in vacuum, at 0 K, with the film strained to the substrate. Indices are on the axes of each space group's standard setting. Each crystal was relaxed beforehand in r²SCAN+rVV10 in VASP. The learned potential PET-MAD ranked its faces and endings, and with D3 chose the arrangement, and but for magnetic metals and some other magnets set the film's thinning and inner displacements and each slab's far face, which DFT holds as they are. r²SCAN+rVV10 in our DFT code (PAW, 480 eV, dipole correction) relaxed up to 6 Å on each side of the interface, and the same atoms of each slab alone, for up to three pairs of endings. The values are those of the pair with the highest work of separation less the cost of its two cuts, which is the potential's less what the bare slabs gain in DFT. Band edges are those of the unstrained bulk crystals in HSE06, plus any spin–orbit shift from r²SCAN in VASP, lined up by the atoms' potentials in each slab's middle, and followed to the interface along any field there.", "check_against_measurements": {"summary": "The valence offsets were compared with published measurements on 103 pairs, whatever face was measured, and the conduction offsets on 40, many of them derived from measured gaps. They were 0.91 and 0.93 eV off (root mean square). Half of the valence offsets were within 0.38 eV, but 19 missed by over 1 eV, and the worst by 3.9 eV. Sorted afterwards, those with a face that is said to be made neutral by a partly filled plane, or with a warning of a field, did no better than predicting no change, and those with a gap of over 6 eV were about 1.2 eV off. The work and the dipole are unchecked. About a fifth of the library was added after this comparison: most of its magnets, ordered alloys and semimetals, every crystal of over 24 atoms, and those with Pr, Nd or a noble gas.", "properties": {"valence offset": {"bar": "missed, with a mean error in a change of 0.92 eV, against a bar of 0.35 and 1.76 for predicting no change", "least_change_taken_as_resolved": "0.95 eV"}, "conduction offset": {"bar": "missed, with a mean error in a change of 0.70 eV, against a bar of 0.35 and 1.42 for predicting no change", "least_change_taken_as_resolved": "0.95 eV"}}}, "known_limit": "Our DFT code often warns that a k-mesh, which is shifted off Γ, lacks the crystal's symmetry. For 107 bulk crystals with that warning, the HSE06 gaps were within 0.1 eV of VASP's. Its effect on the slabs is untested.", "warnings": ["Nothing tests how far the two crystals would react in time, or whether this interface could be grown. Other faces, endings or oxygen contents can give very different values."], "caution": "Some of these results are doubtful; see the notes after them.", "substrate": {"formula": "Rb2O", "space_group": "Fm-3m", "lattice_lengths_A": [6.706, 6.706, 6.706], "face": "(111)", "cells_in_the_ending": 1, "outer_planes_before_relaxing": "Rb, O at 1.0 Å, Rb at 1.9 Å", "on_the_relaxed_bare_face": "each element's outermost atom lies at a depth of 0.0 Å for Rb and 1.1 Å for O", "hse06_gap_eV": 2.75, "r2scan_rvv10_gap_without_spin_orbit_coupling_eV": 1.77, "spin_orbit_coupling_included": true, "bare_ionisation_energy_eV": 2.36, "bare_electron_affinity_eV": -0.38}, "film": {"formula": "BaTiO3", "space_group": "P4mm", "lattice_lengths_A": [3.976, 3.976, 4.038], "face": "(100)", "cells_in_the_ending": 1, "outer_planes_before_relaxing": "TiO₂, BaO at 2.0 Å", "on_the_relaxed_bare_face": "each element's outermost atom lies at a depth of 0.0 Å for O, 0.1 Å for Ti and 1.9 Å for Ba", "note": "The lattice lengths are the unstrained crystal's, and the bare levels the strained film's.", "hse06_gap_eV": 3.28, "r2scan_rvv10_gap_without_spin_orbit_coupling_eV": 2.21, "spin_orbit_coupling_included": true, "bare_ionisation_energy_eV": 7.44, "bare_electron_affinity_eV": 4.16}, "fit": "6 cells of BaTiO₃(100) on 5 of Rb₂O(111), with [001] along [1-21], in 97.4 Å² and 225 atoms; the film is strained by +1.7% and −0.6% in the plane and −0.1% along its normal", "values": {"valence_offset_eV": -2.62, "conduction_offset_eV": -2.09, "work_of_separation_J_per_m2": 1.12, "shortest_distance_across_A": 1.72, "interface_dipole_eV": 2.46, "alignment": "staggered (type II), with the lower conduction edge in BaTiO₃ and the higher valence edge in Rb₂O"}, "standard_errors": {"valence_offset_eV": 0.2, "conduction_offset_eV": 0.2, "interface_dipole_eV": 0.2}, "definitions": {"valence_offset_eV": "The film's valence edge less the substrate's.", "conduction_offset_eV": "The film's conduction edge less the substrate's.", "work_of_separation_J_per_m2": "The energy to part the interface into two relaxed slabs, with the film still strained.", "shortest_distance_across_A": "The shortest distance between an atom of the substrate and one of the film.", "interface_dipole_eV": "How far joining raises the film's levels against the substrate's, from where a common vacuum level puts them.", "standard_errors": "Rough allowances for tied endings, a field in a slab, charge in r²SCAN's bands or a semimetal's gap on the k-mesh. They aren't statistical, and leave out the method's own error."}, "search": ["the learned potential PET-MAD, with D3's dispersion, relaxed 32 placings of 2 pairs of endings, and has a work of separation of 1.30 J/m² for this one", "Rb₂O ends, before relaxing and in one cell of its face, in Rb, O at 1.0 Å, Rb at 1.9 Å", "BaTiO₃ ends, before relaxing and in one cell of its face, in TiO₂, BaO at 2.0 Å"], "other_endings": ["in the same DFT with BaTiO₃ ending in BaO, TiO₂ at 2.0 Å, which ranks 0.70 J/m² behind: valence offset −0.92 eV, conduction offset −0.38 eV, dipole +0.58 eV and work of separation 0.42 J/m², with a bare ionisation energy of 3.86 eV for BaTiO₃ and O–Rb nearest across (its joined cell's furthest atom, of Rb, moved 0.31 Å; less sure, for states deep in a bare slab's gap)"], "bonding": "shortest distance across 1.72 Å (Ti–O, the film's atom first); contacts within 1.17 times their covalent radii and 0.7 Å of both atoms' shortest: Ti–O 1.0 per nm² at 1.72 Å, O–Rb 19.5 per nm² at 2.83–3.32 Å, Ti–Rb 4.1 per nm² at 3.08–3.72 Å", "structure": {"cell_A": [[0.0, 8.213, 0.0], [-11.854, -4.106, 0.0], [0.0, 0.0, 51.84]], "symbols": "Rb O Rb Rb O Rb Rb O Rb Rb O Rb Rb O Rb Rb O Rb Rb O Rb Rb O Rb Rb O Rb Rb O Rb Rb O Rb Rb O Rb Rb O Rb Rb O Rb Rb O Rb Rb O Rb Rb O Rb Rb O Rb Rb O Rb Rb O Rb Rb O Rb Rb O Rb Rb O Rb Rb O Rb Rb O Rb Ba O Ti O O Ba O Ti O O Ba O Ti O O Ba O Ti O O Ba O Ti O O Ba O Ti O O Ba O Ti O O Ba O Ti O O Ba O Ti O O Ba O Ti O O Ba O Ti O O Ba O Ti O O Ba O Ti O O Ba O Ti O O Ba O Ti O O Ba O Ti O O Ba O Ti O O Ba O Ti O O Ba O Ti O O Ba O Ti O O Ba O Ti O O Ba O Ti O O Ba O Ti O O Ba O Ti O O Ba O Ti O O Ba O Ti O O Ba O Ti O O Ba O Ti O O Ba O Ti O O Ba O Ti O O", "substrate_atoms": 75, "positions_from_the_learned_potential_A": [[-7.11, 1.36, 6.72], [-9.49, 2.74, 7.89], [-9.48, -0.0, 8.83], [-9.48, 2.74, 10.8], [-9.48, 0.0, 11.78], [-7.11, 1.37, 12.75], [-9.48, 0.0, 14.68], [-7.11, 1.37, 15.65], [-9.48, 2.74, 16.62], [-7.11, 1.37, 18.56], [-9.48, 2.74, 19.52], [-9.48, -0.28, 20.6], [-9.48, 2.55, 22.25], [-9.47, -0.44, 25.13], [-7.28, 1.69, 25.01], [-2.37, 1.36, 6.72], [-4.75, 2.74, 7.89], [-4.74, -0.0, 8.83], [-4.74, 2.74, 10.8], [-4.74, 0.0, 11.78], [-2.37, 1.37, 12.75], [-4.74, 0.0, 14.68], [-2.37, 1.37, 15.65], [-4.74, 2.74, 16.62], [-2.37, 1.37, 18.56], [-4.74, 2.74, 19.52], [-4.97, -0.12, 20.8], [-4.84, 2.85, 22.49], [-4.77, -0.06, 23.55], [-3.5, 1.64, 25.16], [-4.74, 5.47, 6.72], [-7.12, -1.37, 7.89], [-7.11, 4.1, 8.83], [-7.11, -1.37, 10.8], [-7.11, 4.11, 11.78], [-4.74, 5.48, 12.75], [-7.11, 4.11, 14.68], [-4.74, 5.48, 15.65], [-7.11, -1.37, 16.62], [-4.74, 5.48, 18.56], [-7.11, -1.37, 19.52], [-7.1, 4.29, 20.61], [-6.7, -1.8, 24.22], [-7.33, 3.84, 23.29], [-3.55, 5.75, 25.16], [-9.48, -2.74, 6.72], [-0.01, 2.74, 7.89], [-11.85, 4.1, 8.83], [-11.85, -1.37, 10.8], [-11.85, -4.11, 11.78], [-9.48, -2.74, 12.75], [-11.85, -4.11, 14.68], [-9.48, -2.74, 15.65], [-11.85, -1.37, 16.62], [-9.48, -2.74, 18.56], [-11.85, -1.37, 19.52], [-0.01, 0.18, 20.61], [-0.39, 2.34, 24.13], [-11.64, 3.85, 23.28], [-9.49, 4.87, 24.53], [-11.85, 1.36, 6.72], [-2.38, 6.84, 7.89], [-2.37, 4.1, 8.83], [-2.37, 6.84, 10.8], [-2.37, 4.11, 11.78], [-11.85, 1.37, 12.75], [-2.37, 4.11, 14.68], [-11.85, 1.37, 15.65], [-2.37, 6.84, 16.62], [-11.85, 1.37, 18.56], [-2.37, 6.84, 19.52], [-2.16, 3.99, 20.78], [-2.27, 6.95, 22.47], [-2.34, 4.05, 23.52], [-11.63, 1.7, 25.01], [-3.53, 1.61, 45.07], [-5.52, -0.34, 45.12], [-5.51, -0.48, 43.23], [-5.51, 5.85, 43.23], [-3.54, -0.35, 43.21], [-3.53, 1.62, 41.18], [-5.51, -0.35, 41.19], [-5.51, -0.5, 39.23], [-5.51, 5.87, 39.23], [-3.53, -0.35, 39.23], [-3.54, 1.62, 37.24], [-5.51, -0.35, 37.24], [-5.51, -0.5, 35.25], [-5.51, 5.87, 35.25], [-3.53, -0.35, 35.25], [-3.54, 1.62, 33.27], [-5.51, -0.35, 33.27], [-5.55, -0.5, 31.35], [-5.5, 5.89, 31.28], [-3.5, -0.33, 31.26], [-3.55, 1.65, 29.27], [-5.49, -0.35, 29.26], [-5.51, -0.51, 27.44], [-5.46, 5.89, 27.26], [-3.48, -0.28, 27.21], [-3.53, 5.72, 45.07], [-5.52, 3.77, 45.12], [-5.51, 3.62, 43.23], [-5.51, 1.74, 43.23], [-3.54, 3.75, 43.21], [-3.53, 5.73, 41.18], [-5.51, 3.76, 41.19], [-5.51, 3.61, 39.23], [-5.51, 1.76, 39.23], [-3.53, 3.76, 39.23], [-3.54, 5.73, 37.24], [-5.51, 3.75, 37.24], [-5.51, 3.61, 35.25], [-5.51, 1.76, 35.25], [-3.53, 3.76, 35.25], [-3.54, 5.73, 33.27], [-5.51, 3.75, 33.27], [-5.56, 3.61, 31.35], [-5.51, 1.79, 31.26], [-3.52, 3.78, 31.27], [-3.52, 5.75, 29.28], [-5.51, 3.79, 29.28], [-5.57, 3.68, 27.47], [-5.48, 1.88, 27.25], [-3.5, 3.83, 27.21], [-7.48, 1.61, 45.07], [-9.47, -0.34, 45.12], [-9.46, -0.48, 43.23], [-9.46, -2.36, 43.23], [-7.49, -0.35, 43.21], [-7.49, 1.62, 41.18], [-9.46, -0.35, 41.19], [-9.46, -0.5, 39.23], [-9.46, -2.34, 39.23], [-7.49, -0.35, 39.23], [-7.49, 1.62, 37.24], [-9.46, -0.35, 37.24], [-9.46, -0.5, 35.25], [-9.46, -2.34, 35.25], [-7.49, -0.35, 35.25], [-7.49, 1.62, 33.27], [-9.46, -0.35, 33.27], [-9.49, -0.5, 31.24], [-9.46, -2.36, 31.27], [-7.43, -0.34, 31.28], [-7.54, 1.59, 29.2], [-9.45, -0.33, 29.39], [-9.51, -0.56, 26.84], [-9.45, -2.38, 27.21], [-7.36, -0.31, 27.16], [-7.48, -2.49, 45.07], [-9.47, 3.77, 45.12], [-9.46, 3.62, 43.23], [-9.46, 1.74, 43.23], [-7.49, 3.75, 43.21], [-7.49, -2.48, 41.18], [-9.46, 3.76, 41.19], [-9.46, 3.61, 39.23], [-9.46, 1.76, 39.23], [-7.49, 3.76, 39.23], [-7.49, -2.48, 37.24], [-9.46, 3.75, 37.24], [-9.46, 3.61, 35.25], [-9.46, 1.76, 35.25], [-7.49, 3.76, 35.25], [-7.49, -2.48, 33.27], [-9.46, 3.75, 33.27], [-9.5, 3.62, 31.36], [-9.46, 1.81, 31.28], [-7.46, 3.78, 31.26], [-7.55, -2.4, 29.21], [-9.46, 3.75, 29.27], [-9.5, 3.68, 27.46], [-9.44, 1.91, 27.13], [-7.44, 3.84, 27.22], [-11.43, 1.61, 45.07], [-1.56, 3.77, 45.12], [-1.56, 3.62, 43.23], [-1.56, 1.74, 43.23], [-11.44, -0.35, 43.21], [-11.44, 1.62, 41.18], [-1.56, 3.76, 41.19], [-1.56, 3.61, 39.23], [-1.56, 1.76, 39.23], [-11.44, -0.35, 39.23], [-11.44, 1.62, 37.24], [-1.56, 3.75, 37.24], [-1.56, 3.61, 35.25], [-1.56, 1.76, 35.25], [-11.44, -0.35, 35.25], [-11.44, 1.62, 33.27], [-1.56, 3.75, 33.27], [-1.57, 3.6, 31.36], [-1.56, 1.78, 31.28], [-11.46, -0.34, 31.28], [-11.39, 1.58, 29.21], [-1.55, 3.75, 29.26], [-1.58, 3.6, 27.44], [-1.56, 1.79, 27.26], [-11.5, -0.31, 27.16], [-11.43, -2.49, 45.07], [-1.56, -0.34, 45.12], [-1.56, -0.48, 43.23], [-1.56, 5.85, 43.23], [-11.44, 3.75, 43.21], [-11.44, -2.48, 41.18], [-1.56, -0.35, 41.19], [-1.56, -0.5, 39.23], [-1.56, 5.87, 39.23], [-11.44, 3.76, 39.23], [-11.44, -2.48, 37.24], [-1.56, -0.35, 37.24], [-1.56, -0.5, 35.25], [-1.56, 5.87, 35.25], [-11.44, 3.76, 35.25], [-11.44, -2.48, 33.27], [-1.56, -0.35, 33.27], [-1.57, -0.5, 31.35], [-1.54, 5.9, 31.27], [-11.42, 3.78, 31.27], [-11.39, -2.4, 29.21], [-1.53, -0.32, 29.29], [-1.55, -0.44, 27.48], [-1.54, 5.98, 27.26], [-11.42, 3.84, 27.2]], "relaxed_positions_A": [[-7.11, 1.36, 6.72], [-9.49, 2.74, 7.89], [-9.48, -0.0, 8.83], [-9.48, 2.74, 10.8], [-9.48, 0.0, 11.78], [-7.11, 1.37, 12.75], [-9.48, 0.0, 14.68], [-7.11, 1.37, 15.65], [-9.48, 2.74, 16.62], [-7.11, 1.37, 18.56], [-9.48, 2.74, 19.52], [-9.48, -0.31, 20.6], [-9.48, 2.54, 22.19], [-9.47, -0.5, 25.11], [-7.26, 1.64, 24.93], [-2.37, 1.36, 6.72], [-4.75, 2.74, 7.89], [-4.74, -0.0, 8.83], [-4.74, 2.74, 10.8], [-4.74, 0.0, 11.78], [-2.37, 1.37, 12.75], [-4.74, 0.0, 14.68], [-2.37, 1.37, 15.65], [-4.74, 2.74, 16.62], [-2.37, 1.37, 18.56], [-4.74, 2.74, 19.52], [-5.0, -0.13, 20.82], [-4.84, 2.87, 22.44], [-4.9, -0.03, 23.69], [-3.47, 1.69, 25.11], [-4.74, 5.47, 6.72], [-7.12, -1.37, 7.89], [-7.11, 4.1, 8.83], [-7.11, -1.37, 10.8], [-7.11, 4.11, 11.78], [-4.74, 5.48, 12.75], [-7.11, 4.11, 14.68], [-4.74, 5.48, 15.65], [-7.11, -1.37, 16.62], [-4.74, 5.48, 18.56], [-7.11, -1.37, 19.52], [-7.11, 4.27, 20.55], [-6.8, -1.81, 24.24], [-7.31, 3.84, 23.25], [-3.58, 5.81, 25.12], [-9.48, -2.74, 6.72], [-0.01, 2.74, 7.89], [-11.85, 4.1, 8.83], [-11.85, -1.37, 10.8], [-11.85, -4.11, 11.78], [-9.48, -2.74, 12.75], [-11.85, -4.11, 14.68], [-9.48, -2.74, 15.65], [-11.85, -1.37, 16.62], [-9.48, -2.74, 18.56], [-11.85, -1.37, 19.52], [-0.0, 0.16, 20.54], [-0.3, 2.36, 24.12], [-11.68, 3.85, 23.25], [-9.5, 4.75, 24.54], [-11.85, 1.36, 6.72], [-2.38, 6.84, 7.89], [-2.37, 4.1, 8.83], [-2.37, 6.84, 10.8], [-2.37, 4.11, 11.78], [-11.85, 1.37, 12.75], [-2.37, 4.11, 14.68], [-11.85, 1.37, 15.65], [-2.37, 6.84, 16.62], [-11.85, 1.37, 18.56], [-2.37, 6.84, 19.52], [-2.14, 3.98, 20.77], [-2.26, 6.95, 22.42], [-2.24, 4.09, 23.61], [-11.66, 1.66, 24.94], [-3.53, 1.62, 45.04], [-5.51, -0.33, 45.09], [-5.5, -0.48, 43.2], [-5.51, 5.86, 43.19], [-3.53, -0.35, 43.17], [-3.53, 1.63, 41.15], [-5.51, -0.34, 41.16], [-5.51, -0.49, 39.19], [-5.51, 5.88, 39.19], [-3.53, -0.34, 39.19], [-3.53, 1.63, 37.21], [-5.51, -0.35, 37.21], [-5.51, -0.49, 35.22], [-5.51, 5.88, 35.22], [-3.53, -0.34, 35.22], [-3.53, 1.63, 33.23], [-5.51, -0.35, 33.23], [-5.54, -0.49, 31.3], [-5.5, 5.89, 31.24], [-3.51, -0.32, 31.23], [-3.54, 1.65, 29.22], [-5.49, -0.33, 29.21], [-5.51, -0.48, 27.37], [-5.47, 5.93, 27.22], [-3.48, -0.26, 27.2], [-3.53, 5.73, 45.04], [-5.51, 3.77, 45.09], [-5.5, 3.63, 43.2], [-5.51, 1.75, 43.19], [-3.53, 3.76, 43.17], [-3.53, 5.73, 41.15], [-5.51, 3.76, 41.16], [-5.51, 3.61, 39.19], [-5.51, 1.77, 39.19], [-3.53, 3.76, 39.19], [-3.53, 5.74, 37.21], [-5.51, 3.76, 37.21], [-5.51, 3.61, 35.22], [-5.51, 1.77, 35.22], [-3.53, 3.76, 35.22], [-3.53, 5.74, 33.23], [-5.51, 3.76, 33.23], [-5.55, 3.61, 31.3], [-5.51, 1.78, 31.23], [-3.51, 3.78, 31.23], [-3.52, 5.76, 29.22], [-5.51, 3.79, 29.25], [-5.54, 3.67, 27.44], [-5.5, 1.87, 27.22], [-3.55, 3.84, 27.19], [-7.48, 1.62, 45.04], [-9.46, -0.33, 45.09], [-9.45, -0.48, 43.2], [-9.46, -2.36, 43.19], [-7.49, -0.35, 43.17], [-7.48, 1.63, 41.15], [-9.46, -0.34, 41.16], [-9.46, -0.49, 39.19], [-9.46, -2.34, 39.19], [-7.48, -0.34, 39.19], [-7.48, 1.63, 37.21], [-9.46, -0.35, 37.21], [-9.46, -0.49, 35.22], [-9.46, -2.34, 35.22], [-7.48, -0.34, 35.22], [-7.48, 1.63, 33.23], [-9.46, -0.35, 33.23], [-9.49, -0.5, 31.2], [-9.45, -2.35, 31.24], [-7.44, -0.33, 31.24], [-7.54, 1.59, 29.16], [-9.45, -0.33, 29.34], [-9.48, -0.57, 26.83], [-9.45, -2.38, 27.2], [-7.39, -0.31, 27.14], [-7.48, -2.49, 45.04], [-9.46, 3.77, 45.09], [-9.45, 3.63, 43.2], [-9.46, 1.75, 43.19], [-7.49, 3.76, 43.17], [-7.48, -2.48, 41.15], [-9.46, 3.76, 41.16], [-9.46, 3.61, 39.19], [-9.46, 1.77, 39.19], [-7.48, 3.76, 39.19], [-7.48, -2.48, 37.21], [-9.46, 3.76, 37.21], [-9.46, 3.61, 35.22], [-9.46, 1.77, 35.22], [-7.48, 3.76, 35.22], [-7.48, -2.48, 33.23], [-9.46, 3.76, 33.23], [-9.49, 3.63, 31.31], [-9.45, 1.8, 31.26], [-7.46, 3.78, 31.24], [-7.53, -2.39, 29.16], [-9.45, 3.74, 29.25], [-9.47, 3.69, 27.44], [-9.45, 1.92, 27.11], [-7.45, 3.85, 27.2], [-11.43, 1.62, 45.04], [-1.56, 3.77, 45.09], [-1.55, 3.63, 43.2], [-1.56, 1.75, 43.19], [-11.44, -0.35, 43.17], [-11.43, 1.63, 41.15], [-1.56, 3.76, 41.16], [-1.56, 3.61, 39.19], [-1.56, 1.77, 39.19], [-11.43, -0.34, 39.19], [-11.43, 1.63, 37.21], [-1.56, 3.76, 37.21], [-1.56, 3.61, 35.22], [-1.56, 1.77, 35.22], [-11.43, -0.34, 35.22], [-11.43, 1.63, 33.23], [-1.56, 3.76, 33.23], [-1.57, 3.61, 31.3], [-1.55, 1.78, 31.24], [-11.45, -0.33, 31.24], [-11.38, 1.59, 29.16], [-1.56, 3.77, 29.22], [-1.56, 3.63, 27.38], [-1.57, 1.82, 27.23], [-11.5, -0.31, 27.14], [-11.43, -2.49, 45.04], [-1.56, -0.33, 45.09], [-1.55, -0.48, 43.2], [-1.56, 5.86, 43.19], [-11.44, 3.76, 43.17], [-11.43, -2.48, 41.15], [-1.56, -0.34, 41.16], [-1.56, -0.49, 39.19], [-1.56, 5.88, 39.19], [-11.43, 3.76, 39.19], [-11.43, -2.48, 37.21], [-1.56, -0.35, 37.21], [-1.56, -0.49, 35.22], [-1.56, 5.88, 35.22], [-11.43, 3.76, 35.22], [-11.43, -2.48, 33.23], [-1.56, -0.35, 33.23], [-1.57, -0.49, 31.3], [-1.54, 5.89, 31.23], [-11.42, 3.78, 31.24], [-11.39, -2.39, 29.17], [-1.53, -0.32, 29.25], [-1.53, -0.43, 27.44], [-1.55, 5.97, 27.23], [-11.43, 3.84, 27.2]], "largest_force_eV_per_A": 0.066}, "notes_on_the_results": {"warnings": ["Alone, the slab of Rb₂O has states deep in its gap, as a face that isn't fully reconstructed does. Its bare levels, the dipole and the work may therefore be far from a real surface's, and so may the line-up where the crystals hardly bond.", "The slab of BaTiO₃ carries a field, by which its levels are put 0.17 eV lower at the interface than in its middle. The values are less sure for that.", "In r²SCAN's narrower gaps the two crystals' bands overlap, so charge that passes between them may make the offsets too small.", "The joined cell has rearranged, moving an atom of Rb in Rb₂O by 1.9 Å, and another search could end elsewhere."]}, "run_times": ["structure search with the learned potential PET-MAD and D3 (225 atoms): 785 s on 16 vCPUs (AMD EPYC).", "r²SCAN+rVV10 potentials and edges of a bulk crystal in our DFT code, 2 runs (3 to 5 atoms): 7 to 9 s each on 16 vCPUs (Intel Xeon).", "HSE06 band edges of a bulk crystal in our DFT code, 2 runs (3 to 5 atoms): 5 to 14 s each on 16 vCPUs (AMD EPYC, Intel Xeon).", "r²SCAN+rVV10 relaxation of a slab in our DFT code, 5 runs (75 to 225 atoms): 38 to 952 s each on 16 vCPUs (AMD EPYC).", "r²SCAN+rVV10 single point of a slab in our DFT code, 5 runs (75 to 225 atoms): 39 to 530 s each on 16 vCPUs (AMD EPYC)."]}